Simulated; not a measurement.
{"series": "Core-level shifts of Hf in bixbyite Y₂O₃", "what_changes": "its site, its partner and the charge", "about": "These values are gathered from the members' own records, and the series may have further members that aren't given here. A pair of members is compared in the methods that have both. The methods disagree on it if two put it in opposite orders, each by more than any stated margin, and it's otherwise too close to tell if one is within that margin. Signs are counted likewise. A percentage is null where the mean size is within the margin. Agreement between methods doesn't show that they're right.", "quantities": [{"quantity": "its Hf 4f shift, against the line of Hf_Y(+1) in the same crystal, in eV", "methods_and_checks": ["Each is a ΔSCF shift in VASP, with a whole core hole, on r²SCAN's structure in a cell of 160 sites, and is positive for a higher binding energy. A small v is a vacancy. This method missed its lab check: r²SCAN's shifts of hosts' atoms were a mean 56% off those measured for the same bonds at surfaces, at interfaces and in films, mostly too large at charged defects and too small at neutral ones, and its shifts of guests were 89% off. That of Si–H in silicon had the wrong sign, and no metal's line was checked. In our tests on a few gas molecules, this PAW file for Hf, with its frozen core, made Hf 4f shifts from the HfO₂ molecule's line about 0.3 eV (19%) larger than all-electron ΔSCF's in PySCF."], "members": [{"member": "Al_Y–Hf_Y(+1)", "note": "The Hf has 6 O at 2.02 to 2.19 Å. The site of Y that holds Al is of kind 2 of 2, which has 6 O at 2.25 to 2.33 Å in the perfect crystal. The site of Y that holds Hf is of kind 1 of 2, which has 6 O at 2.28 Å in the perfect crystal.", "r²SCAN": -0.48, "HSE06": -0.5, "PBEsol": -0.46}, {"member": "Al_Y–Hf_Y(-1)", "note": "The Hf has 6 O at 1.97 to 2.21 Å. The empty site of Y is of kind 2 of 2, which has 6 O at 2.25 to 2.33 Å in the perfect crystal. The site of Y that holds Hf is of kind 1 of 2, which has 6 O at 2.28 Å in the perfect crystal.", "r²SCAN": -1.08, "HSE06": -1.09, "PBEsol": -1.04}, {"member": "Ca_Y–Hf_Y(0)", "note": "The Hf has 6 O at 2.05 to 2.21 Å. The site of Y that holds Hf is of kind 2 of 2, which has 6 O at 2.25 to 2.33 Å in the perfect crystal. The site of Y that holds Ca is of kind 1 of 2, which has 6 O at 2.28 Å in the perfect crystal.", "r²SCAN": -0.36, "HSE06": -0.37, "PBEsol": -0.34}, {"member": "F_O–Hf_Y(0)", "note": "The Hf has 5 O at 2.07 to 2.23 Å. The site of Y that holds Hf is of kind 2 of 2, which has 6 O at 2.25 to 2.33 Å in the perfect crystal.", "r²SCAN": -1.05, "HSE06": -1.1, "PBEsol": -0.85}, {"member": "Ge_Y–Hf_Y(-2)", "note": "The Hf has 6 O at 1.97 to 2.22 Å. The site of Y that holds Hf is of kind 1 of 2, which has 6 O at 2.28 Å in the perfect crystal. The site of Y that holds Ge is of kind 2 of 2, which has 6 O at 2.25 to 2.33 Å in the perfect crystal. With the hole the lowest empty level lies only 0.07 eV in r²SCAN and 0.06 eV in PBEsol above the highest filled one, at this k-point. So some charge may have fallen towards that hole, or another final state may lie close by, and this shift is less sure.", "r²SCAN": -1.29, "HSE06": -1.28, "PBEsol": -1.24}, {"member": "Ge_Y–Hf_Y(0)", "note": "The Hf has 6 O at 2.00 to 2.28 Å. The site of Y that holds Ge is of kind 1 of 2, which has 6 O at 2.28 Å in the perfect crystal. The site of Y that holds Hf is of kind 2 of 2, which has 6 O at 2.25 to 2.33 Å in the perfect crystal.", "r²SCAN": -0.68, "HSE06": -0.7, "PBEsol": -0.63}, {"member": "Hf_Y(-1)", "note": "The Hf has 6 O at 2.08 to 2.76 Å. The site of Y that holds Hf is of kind 2 of 2, which has 6 O at 2.25 to 2.33 Å in the perfect crystal.", "r²SCAN": -1.65, "HSE06": -1.75, "PBEsol": -1.36}, {"member": "Hf_Y–H_i(0)", "note": "The Hf has 6 O at 2.06 to 2.14 Å. The site of Y that holds Hf is of kind 1 of 2, which has 6 O at 2.28 Å in the perfect crystal.", "r²SCAN": -0.3, "HSE06": -0.3, "PBEsol": -0.3}, {"member": "Hf_Y–Hf_Y(0), its first Hf", "note": "The Hf has 5 O at 2.06 to 2.34 Å. The site of Y that holds Hf is of kind 2 of 2, which has 6 O at 2.25 to 2.33 Å in the perfect crystal. The site of Y that holds Hf is of kind 2 of 2, which has 6 O at 2.25 to 2.33 Å in the perfect crystal.", "r²SCAN": -1.55, "HSE06": -1.66, "PBEsol": -1.24}, {"member": "Hf_Y–N_O(0)", "note": "The Hf has 1 N at 2.03 Å and 5 O at 2.12 to 2.24 Å. The site of Y that holds Hf is of kind 2 of 2, which has 6 O at 2.25 to 2.33 Å in the perfect crystal.", "r²SCAN": -0.96, "HSE06": -1.0, "PBEsol": -0.89}, {"member": "Hf_Y–O_i(+1)", "note": "The Hf has 7 O at 2.10 to 2.19 Å. The site of Y that holds Hf is of kind 2 of 2, which has 6 O at 2.25 to 2.33 Å in the perfect crystal.", "r²SCAN": -0.1, "HSE06": -0.1, "PBEsol": -0.12}, {"member": "Hf_Y–O_i(-1)", "note": "The Hf has 7 O at 2.06 to 2.45 Å. The site of Y that holds Hf is of kind 2 of 2, which has 6 O at 2.25 to 2.33 Å in the perfect crystal.", "r²SCAN": -0.59, "HSE06": -0.62, "PBEsol": -0.55}, {"member": "Hf_Y–Si_Y(0)", "note": "The Hf has 6 O at 2.03 to 2.23 Å. The empty site of Y is of kind 2 of 2, which has 6 O at 2.25 to 2.33 Å in the perfect crystal. The site of Y that holds Hf is of kind 2 of 2, which has 6 O at 2.25 to 2.33 Å in the perfect crystal.", "r²SCAN": -0.6, "HSE06": -0.63, "PBEsol": -0.57}, {"member": "Hf_Y–v_O(+1)", "note": "The Hf has 5 O at 2.07 to 2.19 Å. The site of Y that holds Hf is of kind 2 of 2, which has 6 O at 2.25 to 2.33 Å in the perfect crystal.", "r²SCAN": -0.73, "HSE06": -0.75, "PBEsol": -0.56}, {"member": "Hf_Y–v_O(-1)", "note": "The Hf has 5 O at 2.07 to 2.39 Å. The site of Y that holds Hf is of kind 2 of 2, which has 6 O at 2.25 to 2.33 Å in the perfect crystal. With the hole the lowest empty level lies only 0.15 eV in PBEsol above the highest filled one, at this k-point. So some charge may have fallen towards that hole, or another final state may lie close by, and this shift is less sure.", "r²SCAN": -1.95, "HSE06": -2.04, "PBEsol": -1.64}, {"member": "Hf_Y–v_Y(-2)", "note": "The Hf has 6 O at 1.99 to 2.26 Å. The empty site of Y is of kind 1 of 2, which has 6 O at 2.28 Å in the perfect crystal. The site of Y that holds Hf is of kind 2 of 2, which has 6 O at 2.25 to 2.33 Å in the perfect crystal.", "r²SCAN": -1.06, "HSE06": -1.1, "PBEsol": -1.03}], "agreement": {"margin": 0.1, "all methods": {"on_each_member's_sign": {"agree": 15, "disagree": 0, "too_close_to_tell": 1}, "on_each_pair's_order": {"agree": 103, "disagree": 0, "too_close_to_tell": 17}}, "HSE06 against r²SCAN": {"on_each_member's_sign": {"agree": 15, "disagree": 0, "too_close_to_tell": 1}, "on_each_pair's_order": {"agree": 108, "disagree": 0, "too_close_to_tell": 12}, "mean_difference": -0.035, "mean_absolute_difference_as_percent_of_the_mean_size": 4.0, "mean_absolute_difference_in_changes_between_members_as_percent_of_their_mean_size": 6.6}, "PBEsol against r²SCAN": {"on_each_member's_sign": {"agree": 15, "disagree": 0, "too_close_to_tell": 1}, "on_each_pair's_order": {"agree": 104, "disagree": 0, "too_close_to_tell": 16}, "mean_difference": 0.101, "mean_absolute_difference_as_percent_of_the_mean_size": 11.4, "mean_absolute_difference_in_changes_between_members_as_percent_of_their_mean_size": 20.3}}}]}